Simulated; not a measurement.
{"subject": "Segregation of Bi to the Σ3 (111)[1-10] symmetric tilt boundary of Mo (bcc)", "series": ["Guests at the Σ3 (111)[1-10] symmetric tilt boundary of Mo (bcc), in which the guest changes", "Bi at the grain boundaries of Mo (bcc), in which the boundary changes", "Bi at the Σ3 (111)[1-10] symmetric tilt boundary of bcc metals, in which the host changes"], "method": "Plane-wave PAW r²SCAN, at a cutoff of 450 eV, with no spin–orbit coupling, zero-point energy or entropy. The periodic cell has 120 sites and one guest for every 0.69 nm² of the boundary, 8.9 Å from its images. Its size is fixed, and its second boundary, whose atoms are held, is 13.9 Å away. The learned potential PET-MAD proposed forms at the boundary from 24 starts. r²SCAN relaxed 6 of those forms, mostly the likeliest to be lowest. The perfect crystal, in a cell of 128 sites, was searched likewise. The starts had the guest both on sites and in holes, and an atom that it replaces goes to the perfect crystal. The boundary has more symmetry than the whole cell, so some of the forms that were relaxed may be near copies. Only the lowest of any that match is listed. A guest beside a vacancy wasn't tried, and a large one may lie lower there. Relaxations ran to 0.015 eV/Å, looser than the program's default, on 6 k-points with a Gaussian smearing of 0.25 eV. Each energy is a single point on 30 k-points, at a smearing of 0.15 eV, with a search for lower electronic states, extrapolated to no smearing. In those the program solves a few k-points and interpolates to the rest, which isn't its default, and the search's trials take a coarser mesh. The other cells' meshes are about as dense. The other methods are such single points on r²SCAN's lowest structures, scaled to their own volume of Mo: PBEsol (300 eV, lengths × 0.9932) and RPBE (300 eV, lengths × 1.008). Neighbours are an element's atoms up to 1.25 times as far as its nearest. A segregation energy is a form's energy less that of the guest's lowest form in the perfect crystal, so a negative one means that the boundary binds it. Whether the guest would dissolve or precipitate isn't tested.", "known_errors": "In our tests on 14 cases in metals, twice the area moved the lowest segregation energy by 0.04 eV on average (6% of the mean size, and at most 0.20 eV), and the change in the work of separation by 0.05 eV on average (5% of the mean size, and at most 0.39 eV). Harder searches on other potentials found a form over 0.05 eV lower, in the bulk or at the boundary, in none of 40 random cases, and on the faces in 1 of 40.", "lab_check": "This sort missed its lab check, of segregation energies in metals. Differences between guests' enthalpies in one metal were off by 0.43 eV, or 139% of their measured size. The median of three of our higher-energy boundaries stood for a polycrystal. Ours is the lowest site's energy at 0 K, while a measurement is made hot, and averages over many sites.", "clean_boundary": {"method": "r²SCAN", "crystal": "bcc", "sigma": 3, "disorientation_deg": 60.0, "energy_J_m2": 2.026, "excess_volume_A": 0.26, "work_of_separation_J_m2": 4.41, "roomiest_hole_radius_A": 2.1, "roomiest_hole_radius_in_the_bulk_A": 1.76, "repeat_in_coincidence_cells": 1, "found_by": "A search of 2,861 trials on interatomic potentials, ranked by the learned PET-MAD, varied the grains' slide, the boundary's number of atoms and its repeat, at the crystal's composition. r²SCAN relaxed the lowest candidates, and this is the lowest of those that ended soundly, or the simplest that ties with it. Another form lies within 3% of its energy."}, "in_the_perfect_crystal": [{"form": "in place of Mo", "r²SCAN": {"site_without_the_guest": {"neighbours": "14 Mo at a mean 2.91 Å", "Voronoi_volume_A3": 15.6}, "guest_to_neighbours_A": {"Mo": [2.82, 2.82, 2.82, 2.82, 2.82, 2.82, 2.82, 2.82, 3.16, 3.16, 3.16, 3.16, 3.16, 3.16]}, "guest_Voronoi_volume_A3": 16.9, "largest_move_of_the_host_A": 0.09, "guest_Bader_charge_e": -0.39}}], "at_the_boundary": [{"form": "in place of Mo, on the plane (the roomiest site)", "r²SCAN": {"site_without_the_guest": {"neighbours": "14 Mo at a mean 3.00 Å", "Voronoi_volume_A3": 18.1}, "guest_to_neighbours_A": {"Mo": [2.87, 2.88, 2.91, 2.92, 2.92, 2.93, 2.96, 2.97, 3.19, 3.2, 3.26, 3.28, 3.34, 3.35]}, "guest_Voronoi_volume_A3": 19.6, "largest_move_of_the_host_A": 0.15, "guest_Bader_charge_e": -0.31, "segregation_energy_eV": -1.76}}, {"form": "in place of Mo, 1.9 Å from the plane", "r²SCAN": {"site_without_the_guest": {"neighbours": "13 Mo at a mean 2.93 Å", "Voronoi_volume_A3": 17.0}, "guest_off_that_site_A": 0.42, "guest_to_neighbours_A": {"Mo": [2.74, 2.74, 2.75, 2.95, 2.96, 2.99, 2.99, 3.05, 3.1, 3.22]}, "guest_Voronoi_volume_A3": 18.9, "largest_move_of_the_host_A": 0.21, "guest_Bader_charge_e": -0.25, "segregation_energy_eV": -1.21}}, {"form": "in place of Mo, 1.2 Å from the plane (the tightest site)", "r²SCAN": {"site_without_the_guest": {"neighbours": "10 Mo at a mean 2.77 Å", "Voronoi_volume_A3": 15.4}, "guest_to_neighbours_A": {"Mo": [2.58, 2.71, 2.78, 2.79, 2.79, 2.88, 2.96, 3.02, 3.05, 3.06, 3.08]}, "guest_Voronoi_volume_A3": 17.4, "largest_move_of_the_host_A": 0.17, "guest_Bader_charge_e": -0.55, "segregation_energy_eV": -0.53}}, {"form": "on a site of Mo, whose atom it has pushed into a hole, on the plane", "r²SCAN": {"site_without_the_guest": {"neighbours": "14 Mo at a mean 3.00 Å", "Voronoi_volume_A3": 18.1}, "guest_to_neighbours_A": {"Mo": [2.75, 2.76, 2.8, 2.97, 2.98, 3.01, 3.01, 3.03, 3.1, 3.16, 3.19, 3.25, 3.26]}, "guest_Voronoi_volume_A3": 19.0, "largest_move_of_the_host_but_for_the_pushed_atom_A": 0.44, "guest_Bader_charge_e": -0.3, "segregation_energy_eV": -0.41}}], "lowest_form": {"segregation_energy_eV": {"r²SCAN": -1.76, "PBEsol": -1.58, "RPBE": -1.64}, "agreement": "The methods agree on the sign. In r²SCAN, PBEsol and RPBE the boundary binds the guest. They span 0.18 eV, or 10% of the largest."}, "cohesion": {"method": "The cell is parted at the weakest cut that was found for the clean boundary (others may be as weak) by 13 Å of vacuum, with a dipole correction, and relaxed. The change in the work of separation is the guest's energy on the faces less that in its lowest form at the boundary (Rice and Wang's measure), so a positive one strengthens it and a negative one embrittles it. This is ideal brittle parting, with no plasticity, and it matters only as far as the guest gathers there. r²SCAN relaxed 4 of the potential's forms on the faces.", "lab_check": "This sort passed its lab check, of the sign of a guest's effect on cohesion in metals. Most of those measurements are loose, and the size of the change is unchecked.", "with_the_guest_in_its_lowest_form_on_or_just_under_either_face": {"form": "added, 1.4 Å beyond the outermost plane of a face", "r²SCAN": {"guest_to_neighbours_A": {"Mo": [2.97, 2.97, 2.98, 2.99, 3.31, 3.31, 3.31]}, "largest_move_of_the_host_A": 0.15, "guest_Bader_charge_e": -0.41, "change_in_work_function_eV": 0.13, "segregation_energy_eV": -4.56}, "change_in_work_of_separation_eV_per_guest": {"r²SCAN": -2.8, "PBEsol": -2.75, "RPBE": -2.73}, "at_this_coverage": {"r²SCAN": {"J_m2": -0.65, "percent_of_the_clean_work": -14.8}}, "agreement": "The methods agree on the sign. In r²SCAN, PBEsol and RPBE it lowers the work of separation of the boundary. They span 0.07 eV, or 2% of the largest."}, "with_the_guest_left_where_that_cut_finds_it": {"form": "in place of Mo, 0.6 Å beyond the outermost plane of a face", "r²SCAN": {"site_without_the_guest": {"neighbours": "7 Mo at a mean 2.75 Å"}, "guest_off_that_site_A": 0.56, "guest_to_neighbours_A": {"Mo": [2.95, 2.95, 2.96, 3.01, 3.28, 3.28, 3.28]}, "largest_move_of_the_host_A": 0.13, "guest_Bader_charge_e": -0.29, "change_in_work_function_eV": -0.07, "segregation_energy_eV": -4.4}, "change_in_work_of_separation_eV_per_guest": {"r²SCAN": -2.64, "PBEsol": -2.66, "RPBE": -2.6}, "at_this_coverage": {"r²SCAN": {"J_m2": -0.61, "percent_of_the_clean_work": -13.9}}, "agreement": "The methods agree on the sign. In r²SCAN, PBEsol and RPBE it lowers the work of this parting, which isn't the easiest. They span 0.06 eV, or 2% of the largest."}}, "structure": {"about": "The lowest form at the boundary, relaxed in r²SCAN, in Å, from the guest outwards. The boundary is normal to z.", "cell": [[8.912, 0.0, 0.0], [4.456, 7.718, 0.0], [0.0, 0.0, 27.811]], "atoms": "Bi 0.00 0.00 0.00; Mo -0.04 -2.57 -1.28; Mo -2.27 1.23 1.28; Mo 2.32 1.22 1.26; Mo -0.04 0.09 -2.92; Mo 0.04 -0.10 2.92; Mo 2.24 1.41 -1.25; Mo -2.30 1.40 -1.24; Mo 0.04 -2.70 1.24; Mo 0.04 2.50 1.98; Mo 2.21 -1.21 -1.98; Mo -2.28 -1.21 -1.99; Mo -2.21 -1.38 1.99; Mo 2.28 -1.39 2.00; Mo -0.04 2.68 -2.00; Mo -2.27 -3.84 0.00; Mo -4.46 -0.05 0.00; Mo -0.04 -2.50 -3.84; Mo -2.21 1.20 3.84; Mo 2.28 1.20 3.83; Mo 2.21 1.39 -3.83; Mo -2.28 1.39 -3.83; Mo 0.04 -2.68 3.83; Mo -2.18 3.77 2.89; Mo 2.19 -3.76 -2.89; Mo 2.26 3.77 2.88; Mo -2.28 -3.76 -2.90; Mo 4.42 0.09 -2.88; Mo -4.49 -2.49 -1.23; Mo -4.42 -0.10 2.90; Mo -4.42 -2.66 1.23; Mo 0.04 2.47 4.70; Mo 2.18 -1.19 -4.70; Mo -2.27 -1.19 -4.70; Mo -2.19 -1.39 4.70; Mo 2.27 -1.39 4.70; Mo -0.04 2.67 -4.71; Mo 4.49 2.50 1.95; Mo 4.42 2.64 -1.95; Mo 0.04 -0.10 5.61; Mo -0.04 0.10 -5.61; Mo -4.50 -2.48 -3.82; Mo -4.41 -2.67 3.81; Mo 4.50 2.47 4.71; Mo -0.05 -2.47 -6.53; Mo -2.18 1.18 6.53; Mo 4.41 2.67 -4.71; Mo 2.27 1.18 6.52; Mo 2.18 1.39 -6.52; Mo -2.27 1.39 -6.52; Mo 0.04 -2.68 6.52; Mo 2.19 -3.75 -5.62; Mo -2.18 3.76 5.61; Mo 2.27 3.76 5.61; Mo -2.28 -3.75 -5.62; Mo 4.41 0.10 -5.61; Mo -4.41 -0.11 5.62; Mo -6.65 -3.84 0.00; Mo 0.05 2.46 7.43; Mo 2.18 -1.17 -7.43; Mo -2.27 -1.17 -7.43; Mo -2.18 -1.40 7.43; Mo 2.27 -1.40 7.43; Mo -0.05 2.68 -7.43; Mo -4.50 -2.47 -6.52; Mo -4.41 -2.68 6.52; Mo 0.05 -0.12 8.35; Mo -0.05 0.11 -8.35; Mo 4.50 2.46 7.43; Mo 4.41 2.68 -7.43; Mo -2.18 3.74 8.35; Mo 2.18 -3.75 -8.35; Mo 2.28 3.74 8.35; Mo -2.28 -3.75 -8.35; Mo 4.41 0.11 -8.35; Mo -4.41 -0.12 8.35; Mo -0.05 -2.45 -9.25; Mo -2.18 1.16 9.25; Mo 2.28 1.16 9.25; Mo 2.18 1.41 -9.25; Mo -2.28 1.41 -9.25; Mo 0.05 -2.70 9.25; Mo 0.05 2.46 10.13; Mo 2.18 -1.17 -10.13; Mo -2.28 -1.17 -10.13; Mo -2.18 -1.41 10.13; Mo 2.28 -1.41 10.13; Mo -0.05 2.69 -10.13; Mo -4.51 -2.45 -9.25; Mo -4.41 -2.70 9.25; Mo 0.05 -0.13 11.06; Mo -0.06 0.13 -11.06; Mo 4.51 2.45 10.13; Mo 4.41 2.69 -10.13; Mo -2.17 3.73 11.06; Mo 2.17 -3.73 -11.06; Mo 2.28 3.73 11.06; Mo -2.28 -3.73 -11.06; Mo -4.40 -0.13 11.06; Mo 4.40 0.13 -11.06; Mo -0.05 -2.45 -11.99; Mo -2.18 1.16 11.99; Mo 2.28 1.16 11.99; Mo 2.17 1.41 -11.99; Mo -2.28 1.41 -11.99; Mo 0.05 -2.70 11.99; Mo 0.06 2.44 12.69; Mo 2.17 -1.15 -12.69; Mo -2.28 -1.15 -12.69; Mo -2.17 -1.42 12.69; Mo 2.28 -1.42 12.69; Mo -0.06 2.71 -12.69; Mo -4.51 -2.45 -11.99; Mo -4.40 -2.70 11.99; Mo 4.51 2.44 12.69; Mo 4.40 2.71 -12.69; Mo 0.00 0.00 -13.90; Mo -2.23 -3.86 -13.90; Mo 2.23 -3.86 -13.90; Mo 4.46 0.00 -13.90"}, "run_times": ["relaxations with the learned potential PET-MAD, which propose the guest's sites, 3 runs (120 to 128 atoms): 81 to 182 s each on 16 vCPUs (AMD EPYC).", "r²SCAN relaxation, 12 runs (120 to 129 atoms): 174 to 777 s each on 8 vCPUs (AMD EPYC, AMD EPYC 9755, Intel Xeon).", "r²SCAN single point, with a search for lower electronic states, in the DFT code, 8 runs (120 to 128 atoms): 340 to 1,390 s each on 16 vCPUs (AMD EPYC, AMD EPYC 9755, Intel Xeon).", "PBEsol stresses of the perfect crystal, for its lattice, in the DFT code (1 atoms): 5 s on 16 vCPUs (AMD EPYC).", "PBEsol single point, with a search for lower electronic states, in the DFT code, 2 runs (128 atoms): 144 to 268 s each on 16 vCPUs (AMD EPYC, Intel Xeon).", "RPBE stresses of the perfect crystal, for its lattice, in the DFT code (1 atoms): 4 s on 16 vCPUs (AMD EPYC).", "RPBE single point, with a search for lower electronic states, in the DFT code, 2 runs (128 atoms): 100 to 184 s each on 16 vCPUs (AMD EPYC).", "r²SCAN single point, with a search for lower electronic states, in the DFT code, 2 runs (120 atoms): 47 to 62 s each on one H200.", "PBEsol single point, with a search for lower electronic states, in the DFT code, 3 runs (120 to 121 atoms): 20 to 30 s each on one H100.", "PBEsol single point, with a search for lower electronic states, in the DFT code, 2 runs (120 atoms): 24 s each on one H200.", "RPBE single point, with a search for lower electronic states, in the DFT code, 4 runs (120 to 121 atoms): 19 to 31 s each on one H100.", "RPBE single point, with a search for lower electronic states, in the DFT code (120 atoms): 23 s on one H200.", "r²SCAN relaxation, in which at least one calculation stopped for want of memory, 6 runs: 527 to 1,563 s each on 8 vCPUs (AMD EPYC, Intel Xeon).", "r²SCAN relaxation (120 atoms): 19 s on one H200.", "r²SCAN relaxation, 5 runs (120 to 121 atoms): 17 to 25 s each on one H100.", "r²SCAN single point, with a search for lower electronic states, in the DFT code, 3 runs (120 to 121 atoms): 67 to 74 s each on one H100."]}